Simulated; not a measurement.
{"material": "TaC", "structure_type": "rock salt", "space_group": "Fm-3m (225)", "method": "Plane-wave PAW DFT, on a perfect, fully ordered crystal. r²SCAN, PBEsol and RPBE each relaxed it at 0 K within its space group, and searched its primitive cell for a lower electronic or magnetic state. Each keeps its own lattice. The main method is r²SCAN, whose lattice and moments any further method takes, with no such search. Spin–orbit coupling is left out unless it's named. The values are thermal means at 295 K over the interpolated bands' Fermi surface, of both spins. ρλ is the resistivity times the mean free path if every state has the same path, and at equal specularity and reflection a lower one usually means that walls and grain boundaries cost less. Its mean is that of the mean conductivity. The ballistic conductance is per area of the named plane. Sheets are counted in the double-zone scheme where the space group sticks bands together. These values have no lab check of their own.", "conventional_cell_by_method": {"r²SCAN": {"a_A": 4.4619}, "PBEsol": {"a_A": 4.4391}, "RPBE": {"a_A": 4.4954}}, "primitive_cell_in_r²SCAN": {"vectors_A": [[0.0, 2.2309, 2.2309], [2.2309, 0.0, 2.2309], [2.2309, 2.2309, 0.0]], "fractional_sites": [["Ta", 0.0, 0.0, 0.0], ["C", 0.5, 0.5, 0.5]]}, "doubts": ["Some of these results are doubtful; see the notes after them."], "by_method": {"r²SCAN": {"rho_lambda_1e-16_ohm_m2": 6.99, "ballistic_conductance_1e15_S_m2": {"(001)": 0.942, "(110)": 1.08, "(111)": 1.14, "mean over all planes": 1.07}, "area_of_both_spins_per_A2": 43.7, "mean_speed_1e5_m_s": 10.2, "states_per_eV_and_atom": 0.299}, "PBEsol": {"rho_lambda_1e-16_ohm_m2": 6.94, "ballistic_conductance_1e15_S_m2": {"(001)": 0.952, "(110)": 1.09, "(111)": 1.15, "mean over all planes": 1.08}, "area_of_both_spins_per_A2": 44.1, "mean_speed_1e5_m_s": 9.76, "states_per_eV_and_atom": 0.309}, "RPBE": {"rho_lambda_1e-16_ohm_m2": 7.1, "ballistic_conductance_1e15_S_m2": {"(001)": 0.929, "(110)": 1.06, "(111)": 1.12, "mean over all planes": 1.06}, "area_of_both_spins_per_A2": 43.0, "mean_speed_1e5_m_s": 9.55, "states_per_eV_and_atom": 0.321}, "r²SCAN with spin–orbit coupling": {"rho_lambda_1e-16_ohm_m2": 7.02, "ballistic_conductance_1e15_S_m2": {"(001)": 0.937, "(110)": 1.07, "(111)": 1.14, "mean over all planes": 1.07}, "area_of_both_spins_per_A2": 43.6, "mean_speed_1e5_m_s": 10.1, "states_per_eV_and_atom": 0.3}, "LAK": {"rho_lambda_1e-16_ohm_m2": 6.97, "ballistic_conductance_1e15_S_m2": {"(001)": 0.946, "(110)": 1.08, "(111)": 1.14, "mean over all planes": 1.08}, "area_of_both_spins_per_A2": 43.9, "mean_speed_1e5_m_s": 10.6, "states_per_eV_and_atom": 0.29}, "TASK": {"rho_lambda_1e-16_ohm_m2": 6.98, "ballistic_conductance_1e15_S_m2": {"(001)": 0.943, "(110)": 1.08, "(111)": 1.14, "mean over all planes": 1.07}, "area_of_both_spins_per_A2": 43.8, "mean_speed_1e5_m_s": 10.8, "states_per_eV_and_atom": 0.282}, "HSE06": {"rho_lambda_1e-16_ohm_m2": 7.0, "ballistic_conductance_1e15_S_m2": {"(001)": 0.941, "(110)": 1.07, "(111)": 1.14, "mean over all planes": 1.07}, "area_of_both_spins_per_A2": 43.7, "mean_speed_1e5_m_s": 11.6, "states_per_eV_and_atom": 0.262}}, "mean_rho_lambda": {"range_across_methods_as_percent_of_their_mean": 2.4, "over_copper's_in_the_same_functional": {"r²SCAN": 1.06, "PBEsol": 1.06, "RPBE": 1.03, "r²SCAN with spin–orbit coupling": 1.07, "LAK": 1.06, "TASK": 1.06, "HSE06": 1.06}}, "sheets_in_r²SCAN_at_0_K_with_at_least_1_percent_of_the_area": [{"copies": 1, "form": "open", "percent_of_the_area": 89.0, "mean_speed_1e5_m_s": 10.5}, {"copies": 1, "form": "closed, around electrons", "percent_of_the_area": 9.2, "mean_speed_1e5_m_s": 8.15}, {"copies": 1, "form": "closed, around electrons", "percent_of_the_area": 2.1, "mean_speed_1e5_m_s": 6.71}], "percent_of_the_projected_states_within_0.1_eV_of_the_Fermi_level_in_r²SCAN": {"Ta s": 1, "Ta d": 73, "C s": 2, "C p": 24}, "notes_on_the_results": {"doubts": ["In r²SCAN, PBEsol, RPBE and r²SCAN with spin–orbit coupling the program warned that its phonons hadn't converged with their meshes."]}, "run_times": ["r²SCAN relaxation of the crystal, with a search for lower electronic states, in the DFT code (2 atoms): 19 s on 16 vCPUs (AMD EPYC).", "PBEsol relaxation of the crystal, with a search for lower electronic states, in the DFT code (2 atoms): 12 s on 32 vCPUs (AMD EPYC).", "RPBE relaxation of the crystal, with a search for lower electronic states, in the DFT code (2 atoms): 11 s on 32 vCPUs (AMD EPYC).", "r²SCAN Fermi surface, in the DFT code (2 atoms): 7 s on 16 vCPUs (AMD EPYC).", "PBEsol Fermi surface, in the DFT code (2 atoms): 6 s on 16 vCPUs (AMD EPYC).", "RPBE Fermi surface, in the DFT code (2 atoms): 5 s on 16 vCPUs (AMD EPYC).", "r²SCAN with spin–orbit coupling Fermi surface, in the DFT code (2 atoms): 11 s on 16 vCPUs (AMD EPYC).", "LAK Fermi surface, in the DFT code (2 atoms): 8 s on 16 vCPUs (AMD EPYC).", "TASK Fermi surface, in the DFT code (2 atoms): 5 s on 16 vCPUs (AMD EPYC).", "HSE06 Fermi surface, in the DFT code (2 atoms): 11 s on 16 vCPUs (AMD EPYC)."]}